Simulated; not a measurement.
{"material": "LiIrIn2", "structure_type": "space group Fm-3m", "space_group": "Fm-3m (225)", "method": "Plane-wave PAW DFT, on a perfect, fully ordered crystal. r²SCAN, PBEsol and RPBE each relaxed it at 0 K within its space group, and searched its primitive cell for a lower electronic or magnetic state. Each keeps its own lattice. The main method is r²SCAN, whose lattice and moments any further method takes, with no such search. Spin–orbit coupling is left out unless it's named. The values are thermal means at 295 K over the interpolated bands' Fermi surface, of both spins. ρλ is the resistivity times the mean free path if every state has the same path, and at equal specularity and reflection a lower one usually means that walls and grain boundaries cost less. Its mean is that of the mean conductivity. The ballistic conductance is per area of the named plane. Sheets are counted in the double-zone scheme where the space group sticks bands together. A separate HSE06 run did search for a lower state, and the doubts give its result. These values have no lab check of their own.", "conventional_cell_by_method": {"r²SCAN": {"a_A": 6.4797}, "PBEsol": {"a_A": 6.4456}, "RPBE": {"a_A": 6.5944}}, "primitive_cell_in_r²SCAN": {"vectors_A": [[0.0, 3.2399, 3.2399], [3.2399, 0.0, 3.2399], [3.2399, 3.2399, 0.0]], "fractional_sites": [["Li", 0.0, 0.0, 0.0], ["Ir", 0.5, 0.5, 0.5], ["In", 0.25, 0.25, 0.25], ["In", 0.75, 0.75, 0.75]]}, "by_method": {"r²SCAN": {"rho_lambda_1e-16_ohm_m2": 9.74, "ballistic_conductance_1e15_S_m2": {"(001)": 0.78, "(110)": 0.759, "(111)": 0.771, "mean over all planes": 0.77}, "area_of_both_spins_per_A2": 31.4, "mean_speed_1e5_m_s": 9.92, "states_per_eV_and_atom": 0.35}, "PBEsol": {"rho_lambda_1e-16_ohm_m2": 9.64, "ballistic_conductance_1e15_S_m2": {"(001)": 0.79, "(110)": 0.767, "(111)": 0.778, "mean over all planes": 0.778}, "area_of_both_spins_per_A2": 31.7, "mean_speed_1e5_m_s": 9.48, "states_per_eV_and_atom": 0.365}, "RPBE": {"rho_lambda_1e-16_ohm_m2": 10.1, "ballistic_conductance_1e15_S_m2": {"(001)": 0.757, "(110)": 0.729, "(111)": 0.742, "mean over all planes": 0.742}, "area_of_both_spins_per_A2": 30.2, "mean_speed_1e5_m_s": 9.06, "states_per_eV_and_atom": 0.39}, "r²SCAN with spin–orbit coupling": {"rho_lambda_1e-16_ohm_m2": 10.2, "ballistic_conductance_1e15_S_m2": {"(001)": 0.737, "(110)": 0.732, "(111)": 0.747, "mean over all planes": 0.738}, "area_of_both_spins_per_A2": 30.1, "mean_speed_1e5_m_s": 9.18, "states_per_eV_and_atom": 0.362}, "LAK": {"rho_lambda_1e-16_ohm_m2": 9.77, "ballistic_conductance_1e15_S_m2": {"(001)": 0.775, "(110)": 0.76, "(111)": 0.769, "mean over all planes": 0.768}, "area_of_both_spins_per_A2": 31.3, "mean_speed_1e5_m_s": 10.1, "states_per_eV_and_atom": 0.345}, "TASK": {"rho_lambda_1e-16_ohm_m2": 9.77, "ballistic_conductance_1e15_S_m2": {"(001)": 0.779, "(110)": 0.757, "(111)": 0.77, "mean over all planes": 0.768}, "area_of_both_spins_per_A2": 31.3, "mean_speed_1e5_m_s": 10.6, "states_per_eV_and_atom": 0.326}, "HSE06": {"rho_lambda_1e-16_ohm_m2": 9.73, "ballistic_conductance_1e15_S_m2": {"(001)": 0.779, "(110)": 0.76, "(111)": 0.775, "mean over all planes": 0.771}, "area_of_both_spins_per_A2": 31.4, "mean_speed_1e5_m_s": 11.3, "states_per_eV_and_atom": 0.305}}, "mean_rho_lambda": {"range_across_methods_as_percent_of_their_mean": 5.3, "over_copper's_in_the_same_functional": {"r²SCAN": 1.48, "PBEsol": 1.48, "RPBE": 1.46, "r²SCAN with spin–orbit coupling": 1.54, "LAK": 1.48, "TASK": 1.49, "HSE06": 1.48}}, "sheets_in_r²SCAN_at_0_K_with_at_least_1_percent_of_the_area": [{"copies": 1, "form": "open", "percent_of_the_area": 45.0, "mean_speed_1e5_m_s": 8.26}, {"copies": 1, "form": "open", "percent_of_the_area": 41.0, "mean_speed_1e5_m_s": 10.1}, {"copies": 1, "form": "closed, around holes", "percent_of_the_area": 14.0, "mean_speed_1e5_m_s": 14.4}], "percent_of_the_projected_states_within_0.1_eV_of_the_Fermi_level_in_r²SCAN": {"Li s": 1, "Li p": 1, "Ir s": 2, "Ir p": 3, "Ir d": 38, "In s": 5, "In p": 49, "In d": 1}, "notes_on_the_results": {"doubts": ["In HSE06 the program warned of a possible lower state, with a gap or unpaired spins, though true metals can get that warning too. A search of the primitive cell found none."]}, "run_times": ["r²SCAN relaxation of the crystal, with a search for lower electronic states, in the DFT code (4 atoms): 52 s on 32 vCPUs (AMD EPYC).", "PBEsol relaxation of the crystal, with a search for lower electronic states, in the DFT code (4 atoms): 20 s on 32 vCPUs (AMD EPYC 9755).", "RPBE relaxation of the crystal, with a search for lower electronic states, in the DFT code (4 atoms): 18 s on 32 vCPUs (AMD EPYC).", "r²SCAN Fermi surface, in the DFT code (4 atoms): 14 s on 16 vCPUs (Intel Xeon 6975P-C).", "PBEsol Fermi surface, in the DFT code (4 atoms): 8 s on 16 vCPUs (Intel Xeon 6975P-C).", "RPBE Fermi surface, in the DFT code (4 atoms): 12 s on 16 vCPUs (Intel Xeon).", "r²SCAN with spin–orbit coupling Fermi surface, in the DFT code (4 atoms): 22 s on 16 vCPUs (Intel Xeon 6975P-C).", "LAK Fermi surface, in the DFT code (4 atoms): 4 s on 16 vCPUs (AMD EPYC 9R45).", "TASK Fermi surface, in the DFT code (4 atoms): 8 s on 16 vCPUs (Intel Xeon 6975P-C).", "HSE06 Fermi surface, in the DFT code (4 atoms): 16 s on 16 vCPUs (Intel Xeon 6975P-C).", "HSE06 Fermi surface after a search for lower electronic states, in the DFT code (4 atoms): 82 s on 16 vCPUs (Intel Xeon 6975P-C)."]}